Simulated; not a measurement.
{"formula": "Ba5In4Te4Se7", "space_group": "Imm2", "property": "Bader charges", "method": {"name": "r²SCAN+rVV10, with Bader's analysis of the density", "program": "our DFT code", "known_error": "In our tests on over 100 crystals, our DFT code's and VASP's mean charges of an element differed by 0.01 e in the median, and by about 0.3 e at most, in perchlorates, where our DFT code's match a calculation with all the electrons."}, "notes": ["Sites are numbered by element in the order of the structure's list, and are given only where an element's atoms differ by 0.05 e or more.", "A Bader charge is not an oxidation state: in a salt it's usually smaller, and in an alloy it also counts how the atoms share the space.", "Our own script averages the atoms' charges, and gives any maximum of the density on a bond between two like atoms of a non-metal or metalloid to those atoms.", "The values leave out spin–orbit coupling.", "The remaining notes are on the crystal's structure and ground state.", "The gap in r²SCAN+rVV10 is typically 20 to 30% too narrow, by our tests."], "structure": {"cell": {"a": 4.471, "b": 39.996, "c": 7.602}, "sites": [["Ba", "2a", 0, 0, 0], ["Ba", "4d", 0, 0.1145, 0.1456], ["Ba", "4d", 0, 0.1877, 0.6453], ["In", "4d", 0, 0.3005, 0.6178], ["In", "4d", 0, 0.444, 0.0077], ["Te", "4d", 0, 0.0907, 0.6391], ["Te", "4d", 0, 0.2409, 0.0494], ["Se", "2b", 0, 0.5, 0.1811], ["Se", "4d", 0, 0.3405, 0.8785], ["Se", "4d", 0, 0.3476, 0.3851], ["Se", "4d", 0, 0.4468, 0.6667]], "relaxed_in": "r²SCAN+rVV10", "starting_structure": "a guess, made by putting other elements into another crystal's structure, and relaxing or resizing it with learned potentials"}, "values": {"mean_charges_e": {"Ba": 1.46, "In": 0.96, "Te": -0.81, "Se": -1.13}, "charges_of_unlike_sites_e": {"Ba1": 1.5, "Ba2": 1.46, "Ba3": 1.44, "Te1": -0.76, "Te2": -0.87, "Se1": -1.02, "Se2": -1.12, "Se3": -1.14, "Se4": -1.18}, "mean_basin_volumes_Å3": {"Ba": 28.2, "In": 22.2, "Te": 46.2, "Se": 37.5}}, "ground_state": {"method": "r²SCAN+rVV10", "program": "our DFT code", "energy_above_hull_meV_per_atom": 1, "magnetic_order": "none"}, "run_times": {"this_property": ["Our DFT code, r²SCAN+rVV10 single point with Bader charges (20 atoms, 80 k-points): 71 s on 16 vCPUs (AMD EPYC)."]}}